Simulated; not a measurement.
{"reaction": "Rh(EtCp)(cod) + H → Rh(cyclo[CH2CH2CHCHCH2CHCHCH])(EtCp) + H2", "what": "Abstraction in the gas: H takes H from C.", "abbreviations": {"EtCp": "ethylcyclopentadienyl, C7H9", "cod": "1,5-cyclooctadiene, C8H12"}, "about": "One reaction of two uncharged molecules in the gas. The first is a precursor for atomic layer or chemical vapour deposition, a fragment of one or the product of its earlier exchanges, and the other a co-reactant, etchant, by-product or radical that it may meet. Such reactions run where doses overlap, and are only analogues of those on a surface. The reaction was listed by rule, so the same pair may react faster in another way, and its molecules may never have been made. Each is taken as a monomer, though some, such as BH3 and many of Al's, dimerise. Formulas show which atoms are joined, and no multiple bonds.", "method": {"program": "PySCF 2.15.1, in Gaussian basis sets with density fitting. Elements beyond Kr have scalar-relativistic core potentials, and lighter ones no relativity.", "search": "The learned potential OrbMol-v2 searched each molecule's shapes, conformers and spins. It sought the path from random guesses with the bonds half made, and by drawing the free molecules together, and followed each saddle down on both sides. Isomers of one complex are taken to interconvert freely.", "structures": "The lowest few forms of each molecule and the lowest path's saddles were relaxed in ωB97X-D3(BJ), in def2-TZVP with def2-SVP on C and H. So were that path's intermediates, and the reactants' complex and the deepest one where the potential binds them by over 34 kJ/mol, in one whole spin. That functional also gave the harmonic vibrations (by finite differences), the dipoles, the Mayer bond orders and the Hirshfeld charges, whose free atoms are spherical, spin-restricted Hartree–Fock ones.", "energies": "Single points on those structures in def2-TZVPD, with no counterpoise correction. ωB97M-V is the main method, and each molecule has the spin that is lowest in it. Open shells are unrestricted, and so is a singlet saddle, pair's complex or molecule with a partly filled d shell, where ωB97X-D3(BJ) finds that lower. Those states were tested for stability only in that functional, from which the others start. The d⁰ molecules of Cr, Ru and Os were tested too, unless a doubt says otherwise, but are taken as open shells only where all four functionals prefer that by 8 kJ/mol or more, since exact exchange favours it. Other singlet molecules are restricted and untested. r²SCAN has no exact exchange, and usually puts barriers too low. Spin–orbit coupling is left out, but for the levels of free O, OH and halogen atoms, which are from separate first-order PBE0 runs in our DFT code.", "thermal_terms": "Ideal gases at 1 bar, of rigid rotors with unscaled harmonic vibrations, each in one conformer. The entropy of modes under about 100 cm⁻¹ is damped by Grimme's formula. All the methods share these terms.", "rates": "Transition-state theory from the free reactants over each saddle, with Eckart's tunnelling. That is in series with their meeting, as hard spheres 5 Å across, and with the products' parting, by detailed balance with such a meeting (or for a single product, with its falling apart at kT/h). They're forward rates, in the limit of high pressure, with any complex in a steady state. An error of 10 kJ/mol changes one eightfold at 300 °C. The shared entropies' error can be tenfold too, and isn't in the spread."}, "known_errors": ["Against measurements on small molecules, ωB97M-V missed three of our five marks. Its reaction enthalpies are off by 7 kJ/mol on average (8%) in 27 cases with no transition metal, which passed, and by 20 (24%) in 14 with one, which missed. Its 16 rates of abstraction are off threefold on average, which passed. Its 12 other rates are off twentyfold, and their changes between like cases by 106%, which missed. The worst are its only two of transition metals: Ti(NMe2)4 with NH3 is ten million times too slow, for no known reason, and Fe(CO)4 with H2, which changes spin, 20,000 times too fast. Its 20 activation energies are off by 7 kJ/mol (42%), which missed. In that order CCSD(T), which lacks that Ti case, is off by 6%, 16%, elevenfold, eightfold and 21%. Four more cases have no calculated rate. Nearly all the rates are of silanes and germanes, and none is of Mo, W, Ru, Rh or Ir, nor of an exchange between centres, a silylation, an addition to an oxo or a transfer of O.", "In 47 random cases with a rate, most of them small, a separate search from other random starts gave one over ten times higher in 1 (2%), by 300,000 times, and over ten times lower in 2.", "DFT refines only the potential's lowest saddle for a stage, unless that fails. "], "molecules": {"Rh(EtCp)(cod)": {"spin": "singlet", "reacting_bonds": ["C–H 1.10 Å, order 0.93"], "charges_e": ["Rh +0.35", "C -0.08"], "dipole_D": 0.41, "symmetry_number": 1}, "H": {"spin": "doublet", "dipole_D": 0.0, "symmetry_number": 1}, "Rh(cyclo[CH2CH2CHCHCH2CHCHCH])(EtCp)": {"spin": "doublet", "charges_e": ["Rh +0.35"], "dipole_D": 0.48, "symmetry_number": 1}, "H2": {"spin": "singlet", "reacting_bonds": ["H–H 0.76 Å, order 1.00"], "dipole_D": 0.0, "symmetry_number": 2}}, "reaction_enthalpy_at_298_K_kJ_mol": {"ωB97M-V": -61.9, "PW6B95-D3(BJ)": -73.1, "PBE0-D3(BJ)": -58.7, "r²SCAN-D4": -77.5, "range": "18.8 kJ/mol, 28% of their mean size", "signs": "agree"}, "of_which_zero_point_kJ_mol": -11.4, "reaction_entropy_at_298_K_J_mol_K": 29.5, "ωB97M-V_reaction_free_energy_at_1_bar_kJ_mol": {"100 °C": -73.0, "200 °C": -76.2, "300 °C": -79.6, "400 °C": -83.1}, "paths": [{"whole_spin": "doublet", "tries": 224, "path": "The lowest found. A lower one may exist.", "stages": [{"saddle_between": "the reactants' complex and the products' complex, by descents on the potential, whose saddle is like this one", "imaginary_mode_cm-1": "1330i", "enthalpy_over_the_free_reactants_at_298_K_kJ_mol": {"ωB97M-V": 14.4, "PW6B95-D3(BJ)": 2.5, "PBE0-D3(BJ)": -1.2, "r²SCAN-D4": -19.4, "range": "33.8 kJ/mol, 361% of their mean size", "signs": "differ"}, "of_which_zero_point_kJ_mol": -6.8, "entropy_at_298_K_J_mol_K": -96.0, "parting": ["C–H 1.28 Å, order 0.56"], "forming": ["H–H 1.02 Å, order 0.41"], "charge_on_the_first_reactants_atoms_e": 0.05, "spin_on_them": 0.52, "structure_Å": "Rh 0.00 0.00 0.00; C -2.31 0.71 2.99; H -2.91 1.42 3.58; H -2.63 0.77 1.94; H -2.54 -0.30 3.35; C -0.82 1.02 3.11; H -0.51 0.94 4.17; H -0.62 2.06 2.82; C 0.06 0.12 2.28; C -0.18 -1.22 1.91; H -1.06 -1.81 2.16; C 0.92 -1.68 1.10; H 1.03 -2.67 0.68; C 1.90 -0.64 1.04; H 2.87 -0.68 0.55; C 1.33 0.49 1.70; H 1.80 1.47 1.82; C -0.22 -0.79 -1.94; H 0.41 -1.68 -2.04; C -1.43 -0.95 -1.21; H -1.64 -1.95 -0.82; C -2.63 -0.07 -1.37; H -3.42 -0.35 -0.65; H -3.19 -0.34 -2.49; C -2.33 1.43 -1.36; H -3.19 1.97 -0.94; H -2.21 1.81 -2.39; C -1.09 1.73 -0.53; H -1.27 2.31 0.38; C 0.22 1.79 -1.07; H 0.94 2.44 -0.55; C 0.57 1.54 -2.53; H 1.67 1.45 -2.59; H 0.29 2.41 -3.15; C -0.06 0.24 -3.05; H -1.04 0.44 -3.52; H 0.57 -0.18 -3.85; H -3.60 -0.46 -3.41"}]}], "rates": {"°C": [100, 200, 300, 400], "log10_rate_constant_cm3_per_molecule_and_s": {"ωB97M-V": [-13.0, -12.5, -12.2, -12.0], "PW6B95-D3(BJ)": [-11.5, -11.3, -11.2, -11.1], "PBE0-D3(BJ)": [-11.1, -11.0, -10.9, -10.9], "r²SCAN-D4": [-9.0, -9.2, -9.4, -9.5], "range": [4.0, 3.3, 2.8, 2.5]}, "ωB97M-V_log10_chance_per_collision": [-4.3, -3.9, -3.6, -3.4], "ωB97M-V_limited_at_300_°C_by": "a saddle", "ωB97M-V_tunnelling_factor_at_the_highest_saddle": [2.9, 1.9, 1.6, 1.4]}, "run_times": ["search over shapes, conformers and spins, with the learned potential OrbMol-v2, 2 runs (36 to 37 atoms): 218 to 287 s each on 16 vCPUs (AMD EPYC, Intel Xeon).", "ωB97X-D3(BJ) relaxations and vibrations, and single points in four functionals, in PySCF, 2 runs (36 to 37 atoms): 8,662 to 13,464 s each on 16 vCPUs (AMD EPYC, Intel Xeon).", "ωB97X-D3(BJ) relaxations and vibrations, and single points in four functionals, in PySCF, 2 runs (1 to 2 atoms): 3 to 8 s each on 4 vCPUs (AMD EPYC).", "search over shapes, conformers and spins, with the learned potential OrbMol-v2 (2 atoms): 12 s on 4 vCPUs (Intel Xeon).", "search for a reaction's path, with the learned potential OrbMol-v2, 2 runs (38 atoms): 2,213 to 2,896 s each on 16 vCPUs (AMD EPYC).", "ωB97X-D3(BJ) saddle search and vibrations, and single points in four functionals, in PySCF (38 atoms): 8,982 s on 16 vCPUs (AMD EPYC).", "ωB97X-D3(BJ) relaxation of a complex, its vibrations, and single points in four functionals, in PySCF (38 atoms): 13,177 s on 16 vCPUs (AMD EPYC)."]}